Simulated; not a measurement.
{"formula": "LiBaGdO3", "space_group": "Cmcm", "property": "Bader charges", "method": {"name": "r²SCAN, with Bader's analysis of the density", "program": "our DFT code", "known_error": "In our tests on over 100 crystals, our DFT code's and VASP's mean charges of an element differed by 0.01 e in the median, and by about 0.3 e at most, in perchlorates, where our DFT code's match a calculation with all the electrons."}, "notes": ["A Bader charge is not an oxidation state: in a salt it's usually smaller, and in an alloy it also counts how the atoms share the space.", "Our own script averages the atoms' charges, and gives any maximum of the density on a bond between two like atoms of a non-metal or metalloid to those atoms.", "The remaining notes are on the crystal's structure and ground state.", "The gap in r²SCAN is typically 20 to 30% too narrow, by our tests.", "r²SCAN can choose the wrong magnetic order, or give one to a crystal that really has none."], "structure": {"cell": {"a": 3.531, "b": 11.575, "c": 8.844}, "sites": [["Li", "4c", 0, 0.4687, 0.25], ["Ba", "4c", 0, 0.7422, 0.25], ["Gd", "4a", 0, 0, 0], ["O", "4c", 0, 0.0587, 0.25], ["O", "8f", 0, 0.3795, 0.0708]], "relaxed_in": "r²SCAN", "starting_structure": "a guess, made by putting other elements into another crystal's structure, and relaxing or resizing it with learned potentials"}, "values": {"mean_charges_e": {"Li": 0.86, "Ba": 1.54, "Gd": 2.05, "O": -1.48}, "mean_basin_volumes_Å3": {"Li": 2.8, "Ba": 24.1, "Gd": 14.7, "O": 16.3}}, "ground_state": {"method": "r²SCAN", "program": "our DFT code", "energy_above_hull_meV_per_atom": 0, "magnetic_order": "antiferromagnetic"}, "run_times": {"this_property": ["Our DFT code, r²SCAN single point with Bader charges (24 atoms, 144 k-points, spin-polarised): 39 s on 16 vCPUs (AMD EPYC)."]}}